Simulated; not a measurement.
{"series": "Thermal ALD on Ir(111) from Ir(hfac)(CO)2", "what_changes": "the co-reactant", "about": "These values are gathered from the members' own records, and the series may have further members that aren't given here. A pair of members is compared in the methods that have both. The methods disagree on it if two put it in opposite orders, each by more than any stated margin, and it's otherwise too close to tell if one is within that margin. Signs are counted likewise. A percentage is null where the mean size is within the margin. Agreement between methods doesn't show that they're right.", "quantities": [{"quantity": "the lowest temperature at which the film grows, limited or not, in K", "methods_and_checks": ["Our own mean-field simulations of thermal ALD on one face of the film, every 25 °C from 50 to 650 °C, with rate constants from plane-wave DFT: rev-vdW-DF2's structures and vibrations, and each functional's single points. Doses are 10 Pa of the precursor for 2 s and 100 Pa of each co-reactant for 10 s. optB88-vdW is close kin to rev-vdW-DF2, and RPBE has no dispersion, which can give a molecule a false barrier to landing. The model has only the film's own surface and buries free carbon only where a quantity says so, so it can miss the decomposition that ends a real window. It assumes that by-products never return, so that an uphill cycle can run, that a dose of Si or B limits itself, and that just one layer of a compound film can react in a cycle, and mixes freely. It also assumes that H and a co-reactant's own species don't crowd the precursor's, though in DFT's layers they do. Many windows rest on that, so a note gives rev-vdW-DF2's value with shared crowding where it differs. Each cycle has its own list of steps, whose choice can change a carbon-bearing precursor's growth hundreds of times, and decide whether there is any. A full layer can jam, since a step's products need their whole size in it, which can give a false lack of growth. Growth can be very sensitive to those sizes: making one residue 7% smaller cut one cycle's a hundredfold, and giving fragments that differ only in H their own sizes, in place of one, moved some onsets by over 200 K, in several functionals alike. Growth counts as the film's where it's near its composition, the precursor doesn't go on depositing with its residues, and no one foreign solid stays favoured, with over one atom a nm² of its foreign elements on the face, through all the doses (in unlimited growth, the precursor's) of the last cycle, or of most of the last ones where they swing. One usually is after some dose, so a real film may be impure. Growth doesn't count as self-limited where a longer dose of the precursor, or of a co-reactant with Al or Zn, was found to raise the deposit steeply, to several layers. All four functionals put every checked deposition from a halide, a carbonyl or RuO4 too far uphill, by about half of its enthalpy's mean size, so a lack of growth, or etching, may be false even where they agree. This model missed our pass mark against published processes (70% of each outcome right, and temperatures within 50 K, better than guessing their median and 75% in order). So did an earlier version, whose cases guided its changes. It ran at its own doses, on flat faces, and is fitted to no case, but wasn't built blind to any. Growth counted, self-limited or not, at any temperature that the paper tried, unless one foreign solid stayed favoured. The figures are rev-vdW-DF2's. Its new cases are too few for a pass. Of 6 processes that grew the metal, it grew it in 3, but all of those are just old cases with one more dose. In 6 that grew an oxide or a nitride, it grew no metal, but nothing else either. For 7 precursors, its temperatures of decomposition were a mean 219 K from the published ones (42% of the absolute temperature; +162 K with its sign), or 120 K (23%; +40 K) if their carbon can become graphite, against 85 K for guessing their median. Many of the published ones are only upper bounds, and one is disputed. On the old cases, which are no test of the changes, it grew the metal in 19 of the 24 that did (RPBE in 4, and rev-vdW-DF2 in 2 if every adsorbate crowds every other), and wrongly in 3 of the 11 that didn't. It was off by 78 K (16%; +58 K) in 18 lowest reported temperatures of growth, against 47 K for guessing, and by 267 K (50%; +255 K) in 8 of decomposition, or 126 K (24%; +37 K) with graphite, against 86 K. Temperatures outside 50 to 650 °C count as those ends, and without graphite 9 of the 15 precursors didn't decompose below 650 °C. Most of the processes that grew the metal burn the ligands of Ru, Rh or Ir, and none confirms the model's growth from a chloride, or of a silicide or an aluminide. The model also missed our pass mark on published processes for Co, Cu, Ni, Pt, W and four nitrides, with no silicide or aluminide among them. They were listed beforehand, but the model was then changed after runs on closely related cycles, and a few weren't calculated. In rev-vdW-DF2 it grew the metal in 13 of 15 that did (7 if every adsorbate crowds every other, and 4 in RPBE), though two of those were only a Cu precursor's own decomposition. The count stayed at 13 until more of nitrogen's steps were added, which made it 14, but that came after these results had been seen, so the gain is no test. It grew the metal in just 2 of 12 more that had been set aside as poorer tests. It grew a conducting nitride in 2 of 10 that did, and only from 450 °C. Of 28 that gave an oxide, another nitride or nothing, it wrongly grew the conductor in 11 (4 with that crowding), and nothing in 14. With O₂ or O₃ as the only co-reactant, all 12 processes of Co, Cu, Ni and W really gave oxides, but it gave the metal in 7. It was off by a mean 122 K (23% of the absolute temperature; +89 K with its sign) in 11 lowest reported temperatures of growth, most of all on the nitrides, against 79 K for guessing their median. In 11 temperatures of decomposition, many only bounds and none on Cu or Ni, it was off by 264 K (51%; +264 K), or 135 K (26%; +84 K) with graphite, against 66 K. Those figures count as 650 °C the 2 that didn't grow below that, and the 7 that didn't decompose (1 with graphite)."], "members": [{"member": "(CH3)2NNH2", "note": "None up to 923 K in rev-vdW-DF2, r²SCAN+rVV10, optB88-vdW and RPBE. With shared crowding, 873 K. The cycles already deposit from 498 K in rev-vdW-DF2 (solid C), 498 K in r²SCAN+rVV10 (solid C) and 523 K in optB88-vdW (solid C), and only the favouring of that solid keeps this from counting. How much of it would form wasn't calculated. The precursor's carbon has no sink in the model's main runs, so any that stays shuts the face, and limits the growth by assumption. A lack of deposition by the precursor alone, or a window's upper end, is therefore no sign that it's stable. In the other limit, if its carbon can also become graphite with no barrier, which may be too easy, the precursor alone still stops up to 650 °C in rev-vdW-DF2. Other residues, or fragments that don't reach bare C, can still shut the face, so that is no sign of stability either. "}, {"member": "(CH3)3CNH2", "note": "None up to 923 K in rev-vdW-DF2, r²SCAN+rVV10, optB88-vdW and RPBE. The cycles already deposit from 898 K in rev-vdW-DF2 (solid C) and 648 K in optB88-vdW (solid C), and only the favouring of that solid keeps this from counting. How much of it would form wasn't calculated. The precursor's carbon has no sink in the model's main runs, so any that stays shuts the face, and limits the growth by assumption. A lack of deposition by the precursor alone, or a window's upper end, is therefore no sign that it's stable. In the other limit, if its carbon can also become graphite with no barrier, which may be too easy, the precursor alone still stops up to 650 °C in rev-vdW-DF2. Other residues, or fragments that don't reach bare C, can still shut the face, so that is no sign of stability either. "}, {"member": "AlH3(N(CH3)3)", "note": "None up to 923 K in rev-vdW-DF2, r²SCAN+rVV10, optB88-vdW and RPBE. The precursor's carbon has no sink in the model's main runs, so any that stays shuts the face, and limits the growth by assumption. A lack of deposition by the precursor alone, or a window's upper end, is therefore no sign that it's stable. In the other limit, if its carbon can also become graphite with no barrier, which may be too easy, the precursor alone still stops up to 650 °C in rev-vdW-DF2. Other residues, or fragments that don't reach bare C, can still shut the face, so that is no sign of stability either."}, {"member": "B2H6", "note": "None up to 923 K in rev-vdW-DF2, r²SCAN+rVV10, optB88-vdW and RPBE. The precursor's carbon has no sink in the model's main runs, so any that stays shuts the face, and limits the growth by assumption. A lack of deposition by the precursor alone, or a window's upper end, is therefore no sign that it's stable. In the other limit, if its carbon can also become graphite with no barrier, which may be too easy, the precursor alone still stops up to 650 °C in rev-vdW-DF2. Other residues, or fragments that don't reach bare C, can still shut the face, so that is no sign of stability either. Near or below the simulated amounts of B*, DFT's layers rebuild the face or react, so their saturation is unsure, and a real face may go on reacting."}, {"member": "CH3CH(CH3)OH", "note": "None up to 923 K in rev-vdW-DF2, r²SCAN+rVV10, optB88-vdW and RPBE. The cycles already deposit from 873 K in rev-vdW-DF2 (solid C), 898 K in r²SCAN+rVV10 (solid C) and 873 K in optB88-vdW (solid C), and only the favouring of that solid keeps this from counting. How much of it would form wasn't calculated. The precursor's carbon has no sink in the model's main runs, so any that stays shuts the face, and limits the growth by assumption. A lack of deposition by the precursor alone, or a window's upper end, is therefore no sign that it's stable. In the other limit, if its carbon can also become graphite with no barrier, which may be too easy, the precursor alone still stops up to 650 °C in rev-vdW-DF2. Other residues, or fragments that don't reach bare C, can still shut the face, so that is no sign of stability either."}, {"member": "CH3CH2I and then H2", "note": "None up to 923 K in rev-vdW-DF2 and RPBE. With shared crowding, 448 K. The cycles already deposit from 448 K in rev-vdW-DF2 (solid C) and 473 K in optB88-vdW (solid C), and only the favouring of that solid keeps this from counting. How much of it would form wasn't calculated. The precursor's carbon has no sink in the model's main runs, so any that stays shuts the face, and limits the growth by assumption. A lack of deposition by the precursor alone, or a window's upper end, is therefore no sign that it's stable. In the other limit, if its carbon can also become graphite with no barrier, which may be too easy, the precursor alone still stops up to 650 °C in rev-vdW-DF2. Other residues, or fragments that don't reach bare C, can still shut the face, so that is no sign of stability either.", "r²SCAN+rVV10": 448.0, "optB88-vdW": 848.0}, {"member": "CH3CH2OH", "note": "None up to 923 K in rev-vdW-DF2, r²SCAN+rVV10, optB88-vdW and RPBE. The cycles already deposit from 848 K in rev-vdW-DF2 (solid C), 898 K in r²SCAN+rVV10 (solid C) and 848 K in optB88-vdW (solid C), and only the favouring of that solid keeps this from counting. How much of it would form wasn't calculated. The precursor's carbon has no sink in the model's main runs, so any that stays shuts the face, and limits the growth by assumption. A lack of deposition by the precursor alone, or a window's upper end, is therefore no sign that it's stable. In the other limit, if its carbon can also become graphite with no barrier, which may be too easy, the precursor alone still stops up to 650 °C in rev-vdW-DF2. Other residues, or fragments that don't reach bare C, can still shut the face, so that is no sign of stability either."}, {"member": "CH3OH", "note": "None up to 923 K in rev-vdW-DF2, r²SCAN+rVV10, optB88-vdW and RPBE. The cycles already deposit from 823 K in rev-vdW-DF2 (solid C), 873 K in r²SCAN+rVV10 (solid C) and 823 K in optB88-vdW (solid C), and only the favouring of that solid keeps this from counting. How much of it would form wasn't calculated. The precursor's carbon has no sink in the model's main runs, so any that stays shuts the face, and limits the growth by assumption. A lack of deposition by the precursor alone, or a window's upper end, is therefore no sign that it's stable. In the other limit, if its carbon can also become graphite with no barrier, which may be too easy, the precursor alone still stops up to 650 °C in rev-vdW-DF2. Other residues, or fragments that don't reach bare C, can still shut the face, so that is no sign of stability either."}, {"member": "H2", "note": "None up to 923 K in rev-vdW-DF2 and RPBE. The cycles already deposit from 448 K in rev-vdW-DF2 (solid C) and 448 K in optB88-vdW (solid C), and only the favouring of that solid keeps this from counting. How much of it would form wasn't calculated. The precursor's carbon has no sink in the model's main runs, so any that stays shuts the face, and limits the growth by assumption. A lack of deposition by the precursor alone, or a window's upper end, is therefore no sign that it's stable. In the other limit, if its carbon can also become graphite with no barrier, which may be too easy, the precursor alone still stops up to 650 °C in rev-vdW-DF2. Other residues, or fragments that don't reach bare C, can still shut the face, so that is no sign of stability either.", "r²SCAN+rVV10": 473.0, "optB88-vdW": 848.0}, {"member": "H2O", "note": "None up to 923 K in RPBE. With shared crowding, 623 K. The cycles already deposit from 398 K in rev-vdW-DF2 (solid C), 373 K in r²SCAN+rVV10 (solid C) and 373 K in optB88-vdW (solid C), and only the favouring of that solid keeps this from counting. How much of it would form wasn't calculated. At 350 °C rev-vdW-DF2 favours solid C after Ir(hfac)(CO)2, by 1.15 eV an atom. The model keeps such atoms on top, for another dose to remove, so a real film may be less pure, or that solid. The precursor's carbon has no sink in the model's main runs, so any that stays shuts the face, and limits the growth by assumption. A lack of deposition by the precursor alone, or a window's upper end, is therefore no sign that it's stable. In the other limit, if its carbon can also become graphite with no barrier, which may be too easy, the precursor alone still stops up to 650 °C in rev-vdW-DF2. Other residues, or fragments that don't reach bare C, can still shut the face, so that is no sign of stability either. ", "rev-vdW-DF2": 573.0, "r²SCAN+rVV10": 548.0, "optB88-vdW": 573.0}, {"member": "H2O2", "note": "None up to 923 K in RPBE. With shared crowding, 648 K. The cycles already deposit from 498 K in rev-vdW-DF2 (solid C) and 473 K in optB88-vdW (solid IrO2), and only the favouring of that solid keeps this from counting. How much of it would form wasn't calculated. At 325 °C rev-vdW-DF2 favours solid C after Ir(hfac)(CO)2, by 1.04 eV an atom; and IrO2 after H2O2, by 0.42 eV an atom. The model keeps such atoms on top, for another dose to remove, so a real film may be less pure, or that solid. The precursor's carbon has no sink in the model's main runs, so any that stays shuts the face, and limits the growth by assumption. A lack of deposition by the precursor alone, or a window's upper end, is therefore no sign that it's stable. In the other limit, if its carbon can also become graphite with no barrier, which may be too easy, the precursor alone still stops up to 650 °C in rev-vdW-DF2. Other residues, or fragments that don't reach bare C, can still shut the face, so that is no sign of stability either. IrO2 or IrO3 leaves as fast as its vapour pressure in the model allows at 325 to 600 and 650 °C in rev-vdW-DF2; 500 to 650 °C in r²SCAN+rVV10; 325 to 650 °C in optB88-vdW. That rate is an upper bound, and the pressure can be several powers of ten off, so any etching, onset or end of growth there is unsure. Up to 400 °C the film is etched as IrO3 in only some functionals (400 °C in rev-vdW-DF2; 100 to 400 °C in RPBE), so that may be their error. At 100 °C that gas's vapour pressure is about 1e-16 Pa in rev-vdW-DF2, 1e-25 Pa in r²SCAN+rVV10, 1e-17 Pa in optB88-vdW and 1e3 Pa in RPBE.", "rev-vdW-DF2": 523.0, "r²SCAN+rVV10": 523.0, "optB88-vdW": 523.0}, {"member": "HCHO", "note": "None up to 923 K in rev-vdW-DF2, r²SCAN+rVV10, optB88-vdW and RPBE. The cycles already deposit from 498 K in rev-vdW-DF2 (solid C), 498 K in r²SCAN+rVV10 (solid C) and 498 K in optB88-vdW (solid C), and only the favouring of that solid keeps this from counting. How much of it would form wasn't calculated. The precursor's carbon has no sink in the model's main runs, so any that stays shuts the face, and limits the growth by assumption. A lack of deposition by the precursor alone, or a window's upper end, is therefore no sign that it's stable. In the other limit, if its carbon can also become graphite with no barrier, which may be too easy, the precursor alone still stops up to 650 °C in rev-vdW-DF2. Other residues, or fragments that don't reach bare C, can still shut the face, so that is no sign of stability either. "}, {"member": "HCOOH", "note": "None up to 923 K in RPBE. With shared crowding, 873 K. The cycles already deposit from 473 K in rev-vdW-DF2 (solid C), 498 K in r²SCAN+rVV10 (solid C) and 473 K in optB88-vdW (solid C), and only the favouring of that solid keeps this from counting. How much of it would form wasn't calculated. The precursor's carbon has no sink in the model's main runs, so any that stays shuts the face, and limits the growth by assumption. A lack of deposition by the precursor alone, or a window's upper end, is therefore no sign that it's stable. In the other limit, if its carbon can also become graphite with no barrier, which may be too easy, the precursor alone still stops up to 650 °C in rev-vdW-DF2. Other residues, or fragments that don't reach bare C, can still shut the face, so that is no sign of stability either. At 400 °C in r²SCAN+rVV10; 575 °C in optB88-vdW the cycles don't settle, but swing, and their mean is given. Such swings need the model's uniform layer, and may not be real.", "rev-vdW-DF2": 848.0, "r²SCAN+rVV10": 923.0, "optB88-vdW": 848.0}, {"member": "HI and then H2", "note": "None up to 923 K in rev-vdW-DF2 and RPBE. With shared crowding, 448 K. The cycles already deposit from 448 K in rev-vdW-DF2 (solid C) and 448 K in optB88-vdW (solid C), and only the favouring of that solid keeps this from counting. How much of it would form wasn't calculated. The precursor's carbon has no sink in the model's main runs, so any that stays shuts the face, and limits the growth by assumption. A lack of deposition by the precursor alone, or a window's upper end, is therefore no sign that it's stable. In the other limit, if its carbon can also become graphite with no barrier, which may be too easy, the precursor alone still stops up to 650 °C in rev-vdW-DF2. Other residues, or fragments that don't reach bare C, can still shut the face, so that is no sign of stability either.", "r²SCAN+rVV10": 448.0, "optB88-vdW": 848.0}, {"member": "N2H4", "note": "None up to 923 K in RPBE. With shared crowding, 773 K. The cycles already deposit from 473 K in rev-vdW-DF2 (solid C), 473 K in r²SCAN+rVV10 (solid C) and 473 K in optB88-vdW (solid C), and only the favouring of that solid keeps this from counting. How much of it would form wasn't calculated. At 350 °C rev-vdW-DF2 favours solid C after Ir(hfac)(CO)2, by 0.79 eV an atom. The model keeps such atoms on top, for another dose to remove, so a real film may be less pure, or that solid. The precursor's carbon has no sink in the model's main runs, so any that stays shuts the face, and limits the growth by assumption. A lack of deposition by the precursor alone, or a window's upper end, is therefore no sign that it's stable. In the other limit, if its carbon can also become graphite with no barrier, which may be too easy, the precursor alone still stops up to 650 °C in rev-vdW-DF2. Other residues, or fragments that don't reach bare C, can still shut the face, so that is no sign of stability either. Near or below the simulated amounts of NH*, DFT's layers rebuild the face or react, so their saturation is unsure, and a real face may go on reacting.", "rev-vdW-DF2": 573.0, "r²SCAN+rVV10": 623.0, "optB88-vdW": 573.0}, {"member": "N2O", "note": "None up to 923 K in RPBE. With shared crowding, 648 K. The cycles already deposit from 498 K in rev-vdW-DF2 (solid C) and 473 K in optB88-vdW (solid C), and only the favouring of that solid keeps this from counting. How much of it would form wasn't calculated. At 325 °C rev-vdW-DF2 favours solid C after Ir(hfac)(CO)2, by 1.12 eV an atom; and IrO2 after N2O, by 0.20 eV an atom. The model keeps such atoms on top, for another dose to remove, so a real film may be less pure, or that solid. The precursor's carbon has no sink in the model's main runs, so any that stays shuts the face, and limits the growth by assumption. A lack of deposition by the precursor alone, or a window's upper end, is therefore no sign that it's stable. In the other limit, if its carbon can also become graphite with no barrier, which may be too easy, the precursor alone still stops up to 650 °C in rev-vdW-DF2. Other residues, or fragments that don't reach bare C, can still shut the face, so that is no sign of stability either. IrO3 leaves as fast as its vapour pressure in the model allows at 325 to 400 °C in rev-vdW-DF2; 500 to 625 °C in r²SCAN+rVV10; 325 to 475 °C in optB88-vdW. That rate is an upper bound, and the pressure can be several powers of ten off, so any etching, onset or end of growth there is unsure. Up to 400 °C the film is etched as IrO3 in only some functionals (350 to 400 °C in RPBE), so that may be their error. At 350 °C that gas's vapour pressure is about 1e-5 Pa in rev-vdW-DF2, 1e-10 Pa in r²SCAN+rVV10, 1e-6 Pa in optB88-vdW and 1e6 Pa in RPBE.", "rev-vdW-DF2": 523.0, "r²SCAN+rVV10": 523.0, "optB88-vdW": 523.0}, {"member": "NH3", "note": "None up to 923 K in RPBE. With shared crowding, 723 K. The cycles already deposit from 523 K in rev-vdW-DF2 (solid C), 573 K in r²SCAN+rVV10 (solid C) and 523 K in optB88-vdW (solid C), and only the favouring of that solid keeps this from counting. How much of it would form wasn't calculated. At 375 °C rev-vdW-DF2 favours solid C after Ir(hfac)(CO)2, by 0.83 eV an atom. The model keeps such atoms on top, for another dose to remove, so a real film may be less pure, or that solid. The precursor's carbon has no sink in the model's main runs, so any that stays shuts the face, and limits the growth by assumption. A lack of deposition by the precursor alone, or a window's upper end, is therefore no sign that it's stable. In the other limit, if its carbon can also become graphite with no barrier, which may be too easy, the precursor alone still stops up to 650 °C in rev-vdW-DF2. Other residues, or fragments that don't reach bare C, can still shut the face, so that is no sign of stability either.", "rev-vdW-DF2": 598.0, "r²SCAN+rVV10": 623.0, "optB88-vdW": 598.0}, {"member": "NH3 and then H2", "note": "None up to 923 K in RPBE. With shared crowding, 648 K. The cycles already deposit from 448 K in rev-vdW-DF2 (solid C), 448 K in r²SCAN+rVV10 (solid C) and 448 K in optB88-vdW (solid C), and only the favouring of that solid keeps this from counting. How much of it would form wasn't calculated. At 350 °C rev-vdW-DF2 favours solid C after Ir(hfac)(CO)2, by 0.79 eV an atom. The model keeps such atoms on top, for another dose to remove, so a real film may be less pure, or that solid. The precursor's carbon has no sink in the model's main runs, so any that stays shuts the face, and limits the growth by assumption. A lack of deposition by the precursor alone, or a window's upper end, is therefore no sign that it's stable. In the other limit, if its carbon can also become graphite with no barrier, which may be too easy, the precursor alone still stops up to 650 °C in rev-vdW-DF2. Other residues, or fragments that don't reach bare C, can still shut the face, so that is no sign of stability either.", "rev-vdW-DF2": 548.0, "r²SCAN+rVV10": 473.0, "optB88-vdW": 573.0}, {"member": "O2", "note": "None up to 923 K in RPBE. With shared crowding, none. The cycles already deposit from 498 K in optB88-vdW (solid C), and only the favouring of that solid keeps this from counting. How much of it would form wasn't calculated. At 325 °C, in most or all of the last cycles, rev-vdW-DF2 favours solid C after Ir(hfac)(CO)2, by 0.51 eV an atom; and IrO2 after O2, by 0.40 eV an atom. The model keeps such atoms on top, for another dose to remove, so a real film may be less pure, or that solid. The precursor's carbon has no sink in the model's main runs, so any that stays shuts the face, and limits the growth by assumption. A lack of deposition by the precursor alone, or a window's upper end, is therefore no sign that it's stable. In the other limit, if its carbon can also become graphite with no barrier, which may be too easy, the precursor alone still stops up to 650 °C in rev-vdW-DF2. Other residues, or fragments that don't reach bare C, can still shut the face, so that is no sign of stability either. IrO2 or IrO3 leaves as fast as its vapour pressure in the model allows at 325 to 650 °C in rev-vdW-DF2; 500 to 650 °C in r²SCAN+rVV10; 325 to 650 °C in optB88-vdW. That rate is an upper bound, and the pressure can be several powers of ten off, so any etching, onset or end of growth there is unsure. Up to 400 °C the film is etched as IrO3 in only some functionals (400 °C in rev-vdW-DF2; 50 to 400 °C in RPBE), so that may be their error. At 50 °C that gas's vapour pressure is about 1e-21 Pa in rev-vdW-DF2, 1e-30 Pa in r²SCAN+rVV10, 1e-22 Pa in optB88-vdW and 1e2 Pa in RPBE.", "rev-vdW-DF2": 523.0, "r²SCAN+rVV10": 548.0, "optB88-vdW": 523.0}, {"member": "O2 and then CH3OH", "note": "None up to 923 K in RPBE. With shared crowding, none. The cycles already deposit from 473 K in r²SCAN+rVV10 (solid C) and 473 K in optB88-vdW (solid C), and only the favouring of that solid keeps this from counting. How much of it would form wasn't calculated. At 275 °C rev-vdW-DF2 favours solid C after Ir(hfac)(CO)2, by 1.06 eV an atom; and IrO2 after O2, by 0.44 eV an atom; and C after CH3OH, by 0.67 eV an atom. The model keeps such atoms on top, for another dose to remove, so a real film may be less pure, or that solid. The precursor's carbon has no sink in the model's main runs, so any that stays shuts the face, and limits the growth by assumption. A lack of deposition by the precursor alone, or a window's upper end, is therefore no sign that it's stable. In the other limit, if its carbon can also become graphite with no barrier, which may be too easy, the precursor alone still stops up to 650 °C in rev-vdW-DF2. Other residues, or fragments that don't reach bare C, can still shut the face, so that is no sign of stability either. IrO2 or IrO3 leaves as fast as its vapour pressure in the model allows at 325 to 650 °C in rev-vdW-DF2; 500 to 650 °C in r²SCAN+rVV10; 325 to 650 °C in optB88-vdW. That rate is an upper bound, and the pressure can be several powers of ten off, so any etching, onset or end of growth there is unsure. Up to 400 °C the film is etched as IrO3 in only some functionals (375 to 400 °C in rev-vdW-DF2; 400 °C in optB88-vdW; 50 to 400 °C in RPBE), so that may be their error. At 50 °C that gas's vapour pressure is about 1e-21 Pa in rev-vdW-DF2, 1e-30 Pa in r²SCAN+rVV10, 1e-22 Pa in optB88-vdW and 1e2 Pa in RPBE.", "rev-vdW-DF2": 473.0, "r²SCAN+rVV10": 498.0, "optB88-vdW": 523.0}, {"member": "O2 and then H2", "note": "None up to 923 K in RPBE. With shared crowding, 473 K. At 275 °C rev-vdW-DF2 favours solid C after Ir(hfac)(CO)2, by 1.03 eV an atom; and IrO2 after O2, by 0.44 eV an atom. The model keeps such atoms on top, for another dose to remove, so a real film may be less pure, or that solid. The precursor's carbon has no sink in the model's main runs, so any that stays shuts the face, and limits the growth by assumption. A lack of deposition by the precursor alone, or a window's upper end, is therefore no sign that it's stable. In the other limit, if its carbon can also become graphite with no barrier, which may be too easy, the precursor alone still stops up to 650 °C in rev-vdW-DF2. Other residues, or fragments that don't reach bare C, can still shut the face, so that is no sign of stability either. IrO2 or IrO3 leaves as fast as its vapour pressure in the model allows at 325 to 650 °C in rev-vdW-DF2; 500 to 650 °C in r²SCAN+rVV10; 325 to 650 °C in optB88-vdW. That rate is an upper bound, and the pressure can be several powers of ten off, so any etching, onset or end of growth there is unsure. Up to 400 °C the film is etched as IrO3 in only some functionals (400 °C in rev-vdW-DF2; 50 to 400 °C in RPBE), so that may be their error. At 50 °C that gas's vapour pressure is about 1e-21 Pa in rev-vdW-DF2, 1e-30 Pa in r²SCAN+rVV10, 1e-22 Pa in optB88-vdW and 1e2 Pa in RPBE.", "rev-vdW-DF2": 423.0, "r²SCAN+rVV10": 448.0, "optB88-vdW": 423.0}, {"member": "O2 and then NH3", "note": "None up to 923 K in RPBE. With shared crowding, 598 K. The cycles already deposit from 498 K in rev-vdW-DF2 (solid C), 523 K in r²SCAN+rVV10 (solid C) and 473 K in optB88-vdW (solid C), and only the favouring of that solid keeps this from counting. How much of it would form wasn't calculated. At 325 °C rev-vdW-DF2 favours solid C after Ir(hfac)(CO)2, by 0.79 eV an atom; and IrO2 after O2, by 0.40 eV an atom. The model keeps such atoms on top, for another dose to remove, so a real film may be less pure, or that solid. The precursor's carbon has no sink in the model's main runs, so any that stays shuts the face, and limits the growth by assumption. A lack of deposition by the precursor alone, or a window's upper end, is therefore no sign that it's stable. In the other limit, if its carbon can also become graphite with no barrier, which may be too easy, the precursor alone still stops up to 650 °C in rev-vdW-DF2. Other residues, or fragments that don't reach bare C, can still shut the face, so that is no sign of stability either. IrO2 or IrO3 leaves as fast as its vapour pressure in the model allows at 325 to 650 °C in rev-vdW-DF2; 500 to 650 °C in r²SCAN+rVV10; 325 to 650 °C in optB88-vdW. That rate is an upper bound, and the pressure can be several powers of ten off, so any etching, onset or end of growth there is unsure. At 250 to 325 °C in r²SCAN+rVV10; 250 °C in optB88-vdW the cycles don't settle, but swing, and their mean is given. Such swings need the model's uniform layer, and may not be real. Up to 400 °C the film is etched as IrO3 in only some functionals (400 °C in rev-vdW-DF2; 50 to 400 °C in RPBE), so that may be their error. At 50 °C that gas's vapour pressure is about 1e-21 Pa in rev-vdW-DF2, 1e-30 Pa in r²SCAN+rVV10, 1e-22 Pa in optB88-vdW and 1e2 Pa in RPBE.", "rev-vdW-DF2": 523.0, "r²SCAN+rVV10": 548.0, "optB88-vdW": 548.0}, {"member": "O3", "note": "None up to 923 K in RPBE. With shared crowding, 648 K. The cycles already deposit from 523 K in rev-vdW-DF2 (solid IrO2), 573 K in r²SCAN+rVV10 (solid IrO2) and 523 K in optB88-vdW (solid IrO2), and only the favouring of that solid keeps this from counting. How much of it would form wasn't calculated. At 350 °C rev-vdW-DF2 favours solid C after Ir(hfac)(CO)2, by 0.42 eV an atom; and IrO2 after O3, by 0.95 eV an atom. The model keeps such atoms on top, for another dose to remove, so a real film may be less pure, or that solid. The precursor's carbon has no sink in the model's main runs, so any that stays shuts the face, and limits the growth by assumption. A lack of deposition by the precursor alone, or a window's upper end, is therefore no sign that it's stable. In the other limit, if its carbon can also become graphite with no barrier, which may be too easy, the precursor alone still stops up to 650 °C in rev-vdW-DF2. Other residues, or fragments that don't reach bare C, can still shut the face, so that is no sign of stability either. IrO2 or IrO3 leaves as fast as its vapour pressure in the model allows at 325 to 350 and 400 to 650 °C in rev-vdW-DF2; 500 to 650 °C in r²SCAN+rVV10; 325 to 650 °C in optB88-vdW. That rate is an upper bound, and the pressure can be several powers of ten off, so any etching, onset or end of growth there is unsure. At 325 °C in r²SCAN+rVV10; 350 to 400 °C in optB88-vdW the cycles don't settle, but swing, and their mean is given. Such swings need the model's uniform layer, and may not be real. Up to 400 °C the film is etched as IrO3 in only some functionals (50 to 400 °C in RPBE), so that may be their error. At 50 °C that gas's vapour pressure is about 1e-21 Pa in rev-vdW-DF2, 1e-30 Pa in r²SCAN+rVV10, 1e-22 Pa in optB88-vdW and 1e2 Pa in RPBE. Near or below the simulated amounts of O*, DFT's layers rebuild the face or react, so their saturation is unsure, and a real face may go on reacting.", "rev-vdW-DF2": 573.0, "r²SCAN+rVV10": 598.0, "optB88-vdW": 573.0}, {"member": "O3 and then H2", "note": "None up to 923 K in RPBE. With shared crowding, 598 K. At 275 °C rev-vdW-DF2 favours solid C after Ir(hfac)(CO)2, by 1.03 eV an atom; and IrO2 after O3, by 1.02 eV an atom. The model keeps such atoms on top, for another dose to remove, so a real film may be less pure, or that solid. The precursor's carbon has no sink in the model's main runs, so any that stays shuts the face, and limits the growth by assumption. A lack of deposition by the precursor alone, or a window's upper end, is therefore no sign that it's stable. In the other limit, if its carbon can also become graphite with no barrier, which may be too easy, the precursor alone still stops up to 650 °C in rev-vdW-DF2. Other residues, or fragments that don't reach bare C, can still shut the face, so that is no sign of stability either. IrO2 or IrO3 leaves as fast as its vapour pressure in the model allows at 325 to 350 and 400 to 650 °C in rev-vdW-DF2; 500 to 650 °C in r²SCAN+rVV10; 325 to 650 °C in optB88-vdW. That rate is an upper bound, and the pressure can be several powers of ten off, so any etching, onset or end of growth there is unsure. Up to 400 °C the film is etched as IrO3 in only some functionals (50 to 400 °C in RPBE), so that may be their error. At 50 °C that gas's vapour pressure is about 1e-21 Pa in rev-vdW-DF2, 1e-30 Pa in r²SCAN+rVV10, 1e-22 Pa in optB88-vdW and 1e2 Pa in RPBE.", "rev-vdW-DF2": 423.0, "r²SCAN+rVV10": 448.0, "optB88-vdW": 423.0}, {"member": "Si2H6", "note": "None up to 923 K in rev-vdW-DF2, r²SCAN+rVV10, optB88-vdW and RPBE. The precursor's carbon has no sink in the model's main runs, so any that stays shuts the face, and limits the growth by assumption. A lack of deposition by the precursor alone, or a window's upper end, is therefore no sign that it's stable. In the other limit, if its carbon can also become graphite with no barrier, which may be too easy, the precursor alone still stops up to 650 °C in rev-vdW-DF2. Other residues, or fragments that don't reach bare C, can still shut the face, so that is no sign of stability either."}, {"member": "SiH(CH3)3", "note": "None up to 923 K in rev-vdW-DF2, r²SCAN+rVV10, optB88-vdW and RPBE. The precursor's carbon has no sink in the model's main runs, so any that stays shuts the face, and limits the growth by assumption. A lack of deposition by the precursor alone, or a window's upper end, is therefore no sign that it's stable. In the other limit, if its carbon can also become graphite with no barrier, which may be too easy, the precursor alone still stops up to 650 °C in rev-vdW-DF2. Other residues, or fragments that don't reach bare C, can still shut the face, so that is no sign of stability either."}, {"member": "SiH4", "note": "None up to 923 K in rev-vdW-DF2, r²SCAN+rVV10, optB88-vdW and RPBE. The precursor's carbon has no sink in the model's main runs, so any that stays shuts the face, and limits the growth by assumption. A lack of deposition by the precursor alone, or a window's upper end, is therefore no sign that it's stable. In the other limit, if its carbon can also become graphite with no barrier, which may be too easy, the precursor alone still stops up to 650 °C in rev-vdW-DF2. Other residues, or fragments that don't reach bare C, can still shut the face, so that is no sign of stability either."}, {"member": "Zn(C2H5)2", "note": "None up to 923 K in rev-vdW-DF2, r²SCAN+rVV10, optB88-vdW and RPBE. The cycles already deposit from 598 K in rev-vdW-DF2 (solid C), 923 K in r²SCAN+rVV10 (solid C) and 548 K in optB88-vdW (solid C), and only the favouring of that solid keeps this from counting. How much of it would form wasn't calculated. The precursor's carbon has no sink in the model's main runs, so any that stays shuts the face, and limits the growth by assumption. A lack of deposition by the precursor alone, or a window's upper end, is therefore no sign that it's stable. In the other limit, if its carbon can also become graphite with no barrier, which may be too easy, the precursor alone still stops up to 650 °C in rev-vdW-DF2. Other residues, or fragments that don't reach bare C, can still shut the face, so that is no sign of stability either. Zn leaves as fast as its vapour pressure in the model allows at 50 °C in rev-vdW-DF2; 200 to 650 °C in r²SCAN+rVV10. That rate is an upper bound, and the pressure can be several powers of ten off, so any etching, onset or end of growth there is unsure."}, {"member": "chd", "note": "None up to 923 K in rev-vdW-DF2, r²SCAN+rVV10, optB88-vdW and RPBE. With shared crowding, 523 K. The cycles already deposit from 423 K in r²SCAN+rVV10 (solid C) and 398 K in optB88-vdW (solid C), and only the favouring of that solid keeps this from counting. How much of it would form wasn't calculated. The precursor's carbon has no sink in the model's main runs, so any that stays shuts the face, and limits the growth by assumption. A lack of deposition by the precursor alone, or a window's upper end, is therefore no sign that it's stable. In the other limit, if its carbon can also become graphite with no barrier, which may be too easy, the precursor alone still stops up to 650 °C in rev-vdW-DF2. Other residues, or fragments that don't reach bare C, can still shut the face, so that is no sign of stability either. "}], "agreement": {"margin": 25.0, "all methods": {"on_each_member's_sign": {"agree": 16, "disagree": 0}, "on_each_pair's_order": {"agree": 44, "disagree": 29, "too_close_to_tell": 47}}, "optB88-vdW against r²SCAN+rVV10": {"on_each_member's_sign": {"agree": 16, "disagree": 0}, "on_each_pair's_order": {"agree": 44, "disagree": 29, "too_close_to_tell": 47}, "mean_difference": 67.2, "mean_absolute_difference_as_percent_of_the_mean_size": 18.1, "mean_absolute_difference_in_changes_between_members_as_percent_of_their_mean_size": 139.7}, "rev-vdW-DF2 against r²SCAN+rVV10": {"on_each_member's_sign": {"agree": 13, "disagree": 0}, "on_each_pair's_order": {"agree": 49, "disagree": 0, "too_close_to_tell": 29}, "mean_difference": -15.4, "mean_absolute_difference_as_percent_of_the_mean_size": 5.5, "mean_absolute_difference_in_changes_between_members_as_percent_of_their_mean_size": 30.9}}}, {"quantity": "the width of the film's window of self-limited growth up to 400 °C, in K (25 for each temperature in it)", "methods_and_checks": ["Our own mean-field simulations of thermal ALD on one face of the film, every 25 °C from 50 to 650 °C, with rate constants from plane-wave DFT: rev-vdW-DF2's structures and vibrations, and each functional's single points. Doses are 10 Pa of the precursor for 2 s and 100 Pa of each co-reactant for 10 s. optB88-vdW is close kin to rev-vdW-DF2, and RPBE has no dispersion, which can give a molecule a false barrier to landing. The model has only the film's own surface and buries free carbon only where a quantity says so, so it can miss the decomposition that ends a real window. It assumes that by-products never return, so that an uphill cycle can run, that a dose of Si or B limits itself, and that just one layer of a compound film can react in a cycle, and mixes freely. It also assumes that H and a co-reactant's own species don't crowd the precursor's, though in DFT's layers they do. Many windows rest on that, so a note gives rev-vdW-DF2's value with shared crowding where it differs. Each cycle has its own list of steps, whose choice can change a carbon-bearing precursor's growth hundreds of times, and decide whether there is any. A full layer can jam, since a step's products need their whole size in it, which can give a false lack of growth. Growth can be very sensitive to those sizes: making one residue 7% smaller cut one cycle's a hundredfold, and giving fragments that differ only in H their own sizes, in place of one, moved some onsets by over 200 K, in several functionals alike. Growth counts as the film's where it's near its composition, the precursor doesn't go on depositing with its residues, and no one foreign solid stays favoured, with over one atom a nm² of its foreign elements on the face, through all the doses (in unlimited growth, the precursor's) of the last cycle, or of most of the last ones where they swing. One usually is after some dose, so a real film may be impure. Growth doesn't count as self-limited where a longer dose of the precursor, or of a co-reactant with Al or Zn, was found to raise the deposit steeply, to several layers. All four functionals put every checked deposition from a halide, a carbonyl or RuO4 too far uphill, by about half of its enthalpy's mean size, so a lack of growth, or etching, may be false even where they agree. This model missed our pass mark against published processes (70% of each outcome right, and temperatures within 50 K, better than guessing their median and 75% in order). So did an earlier version, whose cases guided its changes. It ran at its own doses, on flat faces, and is fitted to no case, but wasn't built blind to any. Growth counted, self-limited or not, at any temperature that the paper tried, unless one foreign solid stayed favoured. The figures are rev-vdW-DF2's. Its new cases are too few for a pass. Of 6 processes that grew the metal, it grew it in 3, but all of those are just old cases with one more dose. In 6 that grew an oxide or a nitride, it grew no metal, but nothing else either. For 7 precursors, its temperatures of decomposition were a mean 219 K from the published ones (42% of the absolute temperature; +162 K with its sign), or 120 K (23%; +40 K) if their carbon can become graphite, against 85 K for guessing their median. Many of the published ones are only upper bounds, and one is disputed. On the old cases, which are no test of the changes, it grew the metal in 19 of the 24 that did (RPBE in 4, and rev-vdW-DF2 in 2 if every adsorbate crowds every other), and wrongly in 3 of the 11 that didn't. It was off by 78 K (16%; +58 K) in 18 lowest reported temperatures of growth, against 47 K for guessing, and by 267 K (50%; +255 K) in 8 of decomposition, or 126 K (24%; +37 K) with graphite, against 86 K. Temperatures outside 50 to 650 °C count as those ends, and without graphite 9 of the 15 precursors didn't decompose below 650 °C. Most of the processes that grew the metal burn the ligands of Ru, Rh or Ir, and none confirms the model's growth from a chloride, or of a silicide or an aluminide. The model also missed our pass mark on published processes for Co, Cu, Ni, Pt, W and four nitrides, with no silicide or aluminide among them. They were listed beforehand, but the model was then changed after runs on closely related cycles, and a few weren't calculated. In rev-vdW-DF2 it grew the metal in 13 of 15 that did (7 if every adsorbate crowds every other, and 4 in RPBE), though two of those were only a Cu precursor's own decomposition. The count stayed at 13 until more of nitrogen's steps were added, which made it 14, but that came after these results had been seen, so the gain is no test. It grew the metal in just 2 of 12 more that had been set aside as poorer tests. It grew a conducting nitride in 2 of 10 that did, and only from 450 °C. Of 28 that gave an oxide, another nitride or nothing, it wrongly grew the conductor in 11 (4 with that crowding), and nothing in 14. With O₂ or O₃ as the only co-reactant, all 12 processes of Co, Cu, Ni and W really gave oxides, but it gave the metal in 7. It was off by a mean 122 K (23% of the absolute temperature; +89 K with its sign) in 11 lowest reported temperatures of growth, most of all on the nitrides, against 79 K for guessing their median. In 11 temperatures of decomposition, many only bounds and none on Cu or Ni, it was off by 264 K (51%; +264 K), or 135 K (26%; +84 K) with graphite, against 66 K. Those figures count as 650 °C the 2 that didn't grow below that, and the 7 that didn't decompose (1 with graphite)."], "members": [{"member": "(CH3)2NNH2", "note": "The precursor's carbon has no sink in the model's main runs, so any that stays shuts the face, and limits the growth by assumption. A lack of deposition by the precursor alone, or a window's upper end, is therefore no sign that it's stable. In the other limit, if its carbon can also become graphite with no barrier, which may be too easy, the precursor alone still stops up to 650 °C in rev-vdW-DF2. Other residues, or fragments that don't reach bare C, can still shut the face, so that is no sign of stability either. ", "rev-vdW-DF2": 0.0, "r²SCAN+rVV10": 0.0, "optB88-vdW": 0.0, "RPBE": 0.0}, {"member": "(CH3)3CNH2", "note": "The precursor's carbon has no sink in the model's main runs, so any that stays shuts the face, and limits the growth by assumption. A lack of deposition by the precursor alone, or a window's upper end, is therefore no sign that it's stable. In the other limit, if its carbon can also become graphite with no barrier, which may be too easy, the precursor alone still stops up to 650 °C in rev-vdW-DF2. Other residues, or fragments that don't reach bare C, can still shut the face, so that is no sign of stability either. ", "rev-vdW-DF2": 0.0, "r²SCAN+rVV10": 0.0, "optB88-vdW": 0.0, "RPBE": 0.0}, {"member": "AlH3(N(CH3)3)", "note": "The precursor's carbon has no sink in the model's main runs, so any that stays shuts the face, and limits the growth by assumption. A lack of deposition by the precursor alone, or a window's upper end, is therefore no sign that it's stable. In the other limit, if its carbon can also become graphite with no barrier, which may be too easy, the precursor alone still stops up to 650 °C in rev-vdW-DF2. Other residues, or fragments that don't reach bare C, can still shut the face, so that is no sign of stability either.", "rev-vdW-DF2": 0.0, "r²SCAN+rVV10": 0.0, "optB88-vdW": 0.0, "RPBE": 0.0}, {"member": "B2H6", "note": "The precursor's carbon has no sink in the model's main runs, so any that stays shuts the face, and limits the growth by assumption. A lack of deposition by the precursor alone, or a window's upper end, is therefore no sign that it's stable. In the other limit, if its carbon can also become graphite with no barrier, which may be too easy, the precursor alone still stops up to 650 °C in rev-vdW-DF2. Other residues, or fragments that don't reach bare C, can still shut the face, so that is no sign of stability either. Near or below the simulated amounts of B*, DFT's layers rebuild the face or react, so their saturation is unsure, and a real face may go on reacting.", "rev-vdW-DF2": 0.0, "r²SCAN+rVV10": 0.0, "optB88-vdW": 0.0, "RPBE": 0.0}, {"member": "CH3CH(CH3)OH", "note": "The precursor's carbon has no sink in the model's main runs, so any that stays shuts the face, and limits the growth by assumption. A lack of deposition by the precursor alone, or a window's upper end, is therefore no sign that it's stable. In the other limit, if its carbon can also become graphite with no barrier, which may be too easy, the precursor alone still stops up to 650 °C in rev-vdW-DF2. Other residues, or fragments that don't reach bare C, can still shut the face, so that is no sign of stability either.", "rev-vdW-DF2": 0.0, "r²SCAN+rVV10": 0.0, "optB88-vdW": 0.0, "RPBE": 0.0}, {"member": "CH3CH2I and then H2", "note": "With shared crowding, 225 K. The precursor's carbon has no sink in the model's main runs, so any that stays shuts the face, and limits the growth by assumption. A lack of deposition by the precursor alone, or a window's upper end, is therefore no sign that it's stable. In the other limit, if its carbon can also become graphite with no barrier, which may be too easy, the precursor alone still stops up to 650 °C in rev-vdW-DF2. Other residues, or fragments that don't reach bare C, can still shut the face, so that is no sign of stability either.", "rev-vdW-DF2": 0.0, "r²SCAN+rVV10": 250.0, "optB88-vdW": 0.0, "RPBE": 0.0}, {"member": "CH3CH2OH", "note": "The precursor's carbon has no sink in the model's main runs, so any that stays shuts the face, and limits the growth by assumption. A lack of deposition by the precursor alone, or a window's upper end, is therefore no sign that it's stable. In the other limit, if its carbon can also become graphite with no barrier, which may be too easy, the precursor alone still stops up to 650 °C in rev-vdW-DF2. Other residues, or fragments that don't reach bare C, can still shut the face, so that is no sign of stability either.", "rev-vdW-DF2": 0.0, "r²SCAN+rVV10": 0.0, "optB88-vdW": 0.0, "RPBE": 0.0}, {"member": "CH3OH", "note": "The precursor's carbon has no sink in the model's main runs, so any that stays shuts the face, and limits the growth by assumption. A lack of deposition by the precursor alone, or a window's upper end, is therefore no sign that it's stable. In the other limit, if its carbon can also become graphite with no barrier, which may be too easy, the precursor alone still stops up to 650 °C in rev-vdW-DF2. Other residues, or fragments that don't reach bare C, can still shut the face, so that is no sign of stability either.", "rev-vdW-DF2": 0.0, "r²SCAN+rVV10": 0.0, "optB88-vdW": 0.0, "RPBE": 0.0}, {"member": "H2", "note": "The precursor's carbon has no sink in the model's main runs, so any that stays shuts the face, and limits the growth by assumption. A lack of deposition by the precursor alone, or a window's upper end, is therefore no sign that it's stable. In the other limit, if its carbon can also become graphite with no barrier, which may be too easy, the precursor alone still stops up to 650 °C in rev-vdW-DF2. Other residues, or fragments that don't reach bare C, can still shut the face, so that is no sign of stability either.", "rev-vdW-DF2": 0.0, "r²SCAN+rVV10": 225.0, "optB88-vdW": 0.0, "RPBE": 0.0}, {"member": "H2O", "note": "With shared crowding, 75 K. At 350 °C rev-vdW-DF2 favours solid C after Ir(hfac)(CO)2, by 1.15 eV an atom. The model keeps such atoms on top, for another dose to remove, so a real film may be less pure, or that solid. The precursor's carbon has no sink in the model's main runs, so any that stays shuts the face, and limits the growth by assumption. A lack of deposition by the precursor alone, or a window's upper end, is therefore no sign that it's stable. In the other limit, if its carbon can also become graphite with no barrier, which may be too easy, the precursor alone still stops up to 650 °C in rev-vdW-DF2. Other residues, or fragments that don't reach bare C, can still shut the face, so that is no sign of stability either. ", "rev-vdW-DF2": 125.0, "r²SCAN+rVV10": 150.0, "optB88-vdW": 125.0, "RPBE": 0.0}, {"member": "H2O2", "note": "With shared crowding, 25 K. At 325 °C rev-vdW-DF2 favours solid C after Ir(hfac)(CO)2, by 1.04 eV an atom; and IrO2 after H2O2, by 0.42 eV an atom. The model keeps such atoms on top, for another dose to remove, so a real film may be less pure, or that solid. The precursor's carbon has no sink in the model's main runs, so any that stays shuts the face, and limits the growth by assumption. A lack of deposition by the precursor alone, or a window's upper end, is therefore no sign that it's stable. In the other limit, if its carbon can also become graphite with no barrier, which may be too easy, the precursor alone still stops up to 650 °C in rev-vdW-DF2. Other residues, or fragments that don't reach bare C, can still shut the face, so that is no sign of stability either. IrO2 or IrO3 leaves as fast as its vapour pressure in the model allows at 325 to 600 and 650 °C in rev-vdW-DF2; 500 to 650 °C in r²SCAN+rVV10; 325 to 650 °C in optB88-vdW. That rate is an upper bound, and the pressure can be several powers of ten off, so any etching, onset or end of growth there is unsure. Up to 400 °C the film is etched as IrO3 in only some functionals (400 °C in rev-vdW-DF2; 100 to 400 °C in RPBE), so that may be their error. At 100 °C that gas's vapour pressure is about 1e-16 Pa in rev-vdW-DF2, 1e-25 Pa in r²SCAN+rVV10, 1e-17 Pa in optB88-vdW and 1e3 Pa in RPBE.", "rev-vdW-DF2": 150.0, "r²SCAN+rVV10": 175.0, "optB88-vdW": 175.0, "RPBE": 0.0}, {"member": "HCHO", "note": "The precursor's carbon has no sink in the model's main runs, so any that stays shuts the face, and limits the growth by assumption. A lack of deposition by the precursor alone, or a window's upper end, is therefore no sign that it's stable. In the other limit, if its carbon can also become graphite with no barrier, which may be too easy, the precursor alone still stops up to 650 °C in rev-vdW-DF2. Other residues, or fragments that don't reach bare C, can still shut the face, so that is no sign of stability either. ", "rev-vdW-DF2": 0.0, "r²SCAN+rVV10": 0.0, "optB88-vdW": 0.0, "RPBE": 0.0}, {"member": "HCOOH", "note": "The precursor's carbon has no sink in the model's main runs, so any that stays shuts the face, and limits the growth by assumption. A lack of deposition by the precursor alone, or a window's upper end, is therefore no sign that it's stable. In the other limit, if its carbon can also become graphite with no barrier, which may be too easy, the precursor alone still stops up to 650 °C in rev-vdW-DF2. Other residues, or fragments that don't reach bare C, can still shut the face, so that is no sign of stability either. At 400 °C in r²SCAN+rVV10; 575 °C in optB88-vdW the cycles don't settle, but swing, and their mean is given. Such swings need the model's uniform layer, and may not be real.", "rev-vdW-DF2": 0.0, "r²SCAN+rVV10": 0.0, "optB88-vdW": 0.0, "RPBE": 0.0}, {"member": "HI and then H2", "note": "With shared crowding, 175 K. The precursor's carbon has no sink in the model's main runs, so any that stays shuts the face, and limits the growth by assumption. A lack of deposition by the precursor alone, or a window's upper end, is therefore no sign that it's stable. In the other limit, if its carbon can also become graphite with no barrier, which may be too easy, the precursor alone still stops up to 650 °C in rev-vdW-DF2. Other residues, or fragments that don't reach bare C, can still shut the face, so that is no sign of stability either.", "rev-vdW-DF2": 0.0, "r²SCAN+rVV10": 250.0, "optB88-vdW": 0.0, "RPBE": 0.0}, {"member": "N2H4", "note": "With shared crowding, 0 K. At 350 °C rev-vdW-DF2 favours solid C after Ir(hfac)(CO)2, by 0.79 eV an atom. The model keeps such atoms on top, for another dose to remove, so a real film may be less pure, or that solid. The precursor's carbon has no sink in the model's main runs, so any that stays shuts the face, and limits the growth by assumption. A lack of deposition by the precursor alone, or a window's upper end, is therefore no sign that it's stable. In the other limit, if its carbon can also become graphite with no barrier, which may be too easy, the precursor alone still stops up to 650 °C in rev-vdW-DF2. Other residues, or fragments that don't reach bare C, can still shut the face, so that is no sign of stability either. Near or below the simulated amounts of NH*, DFT's layers rebuild the face or react, so their saturation is unsure, and a real face may go on reacting.", "rev-vdW-DF2": 125.0, "r²SCAN+rVV10": 75.0, "optB88-vdW": 125.0, "RPBE": 0.0}, {"member": "N2O", "note": "With shared crowding, 25 K. At 325 °C rev-vdW-DF2 favours solid C after Ir(hfac)(CO)2, by 1.12 eV an atom; and IrO2 after N2O, by 0.20 eV an atom. The model keeps such atoms on top, for another dose to remove, so a real film may be less pure, or that solid. The precursor's carbon has no sink in the model's main runs, so any that stays shuts the face, and limits the growth by assumption. A lack of deposition by the precursor alone, or a window's upper end, is therefore no sign that it's stable. In the other limit, if its carbon can also become graphite with no barrier, which may be too easy, the precursor alone still stops up to 650 °C in rev-vdW-DF2. Other residues, or fragments that don't reach bare C, can still shut the face, so that is no sign of stability either. IrO3 leaves as fast as its vapour pressure in the model allows at 325 to 400 °C in rev-vdW-DF2; 500 to 625 °C in r²SCAN+rVV10; 325 to 475 °C in optB88-vdW. That rate is an upper bound, and the pressure can be several powers of ten off, so any etching, onset or end of growth there is unsure. Up to 400 °C the film is etched as IrO3 in only some functionals (350 to 400 °C in RPBE), so that may be their error. At 350 °C that gas's vapour pressure is about 1e-5 Pa in rev-vdW-DF2, 1e-10 Pa in r²SCAN+rVV10, 1e-6 Pa in optB88-vdW and 1e6 Pa in RPBE.", "rev-vdW-DF2": 175.0, "r²SCAN+rVV10": 175.0, "optB88-vdW": 175.0, "RPBE": 0.0}, {"member": "NH3", "note": "With shared crowding, 0 K. At 375 °C rev-vdW-DF2 favours solid C after Ir(hfac)(CO)2, by 0.83 eV an atom. The model keeps such atoms on top, for another dose to remove, so a real film may be less pure, or that solid. The precursor's carbon has no sink in the model's main runs, so any that stays shuts the face, and limits the growth by assumption. A lack of deposition by the precursor alone, or a window's upper end, is therefore no sign that it's stable. In the other limit, if its carbon can also become graphite with no barrier, which may be too easy, the precursor alone still stops up to 650 °C in rev-vdW-DF2. Other residues, or fragments that don't reach bare C, can still shut the face, so that is no sign of stability either.", "rev-vdW-DF2": 100.0, "r²SCAN+rVV10": 75.0, "optB88-vdW": 100.0, "RPBE": 0.0}, {"member": "NH3 and then H2", "note": "With shared crowding, 25 K. At 350 °C rev-vdW-DF2 favours solid C after Ir(hfac)(CO)2, by 0.79 eV an atom. The model keeps such atoms on top, for another dose to remove, so a real film may be less pure, or that solid. The precursor's carbon has no sink in the model's main runs, so any that stays shuts the face, and limits the growth by assumption. A lack of deposition by the precursor alone, or a window's upper end, is therefore no sign that it's stable. In the other limit, if its carbon can also become graphite with no barrier, which may be too easy, the precursor alone still stops up to 650 °C in rev-vdW-DF2. Other residues, or fragments that don't reach bare C, can still shut the face, so that is no sign of stability either.", "rev-vdW-DF2": 150.0, "r²SCAN+rVV10": 225.0, "optB88-vdW": 125.0, "RPBE": 0.0}, {"member": "O2", "note": "With shared crowding, 0 K. At 325 °C, in most or all of the last cycles, rev-vdW-DF2 favours solid C after Ir(hfac)(CO)2, by 0.51 eV an atom; and IrO2 after O2, by 0.40 eV an atom. The model keeps such atoms on top, for another dose to remove, so a real film may be less pure, or that solid. The precursor's carbon has no sink in the model's main runs, so any that stays shuts the face, and limits the growth by assumption. A lack of deposition by the precursor alone, or a window's upper end, is therefore no sign that it's stable. In the other limit, if its carbon can also become graphite with no barrier, which may be too easy, the precursor alone still stops up to 650 °C in rev-vdW-DF2. Other residues, or fragments that don't reach bare C, can still shut the face, so that is no sign of stability either. IrO2 or IrO3 leaves as fast as its vapour pressure in the model allows at 325 to 650 °C in rev-vdW-DF2; 500 to 650 °C in r²SCAN+rVV10; 325 to 650 °C in optB88-vdW. That rate is an upper bound, and the pressure can be several powers of ten off, so any etching, onset or end of growth there is unsure. Up to 400 °C the film is etched as IrO3 in only some functionals (400 °C in rev-vdW-DF2; 50 to 400 °C in RPBE), so that may be their error. At 50 °C that gas's vapour pressure is about 1e-21 Pa in rev-vdW-DF2, 1e-30 Pa in r²SCAN+rVV10, 1e-22 Pa in optB88-vdW and 1e2 Pa in RPBE.", "rev-vdW-DF2": 150.0, "r²SCAN+rVV10": 150.0, "optB88-vdW": 175.0, "RPBE": 0.0}, {"member": "O2 and then CH3OH", "note": "With shared crowding, 0 K. At 275 °C rev-vdW-DF2 favours solid C after Ir(hfac)(CO)2, by 1.06 eV an atom; and IrO2 after O2, by 0.44 eV an atom; and C after CH3OH, by 0.67 eV an atom. The model keeps such atoms on top, for another dose to remove, so a real film may be less pure, or that solid. The precursor's carbon has no sink in the model's main runs, so any that stays shuts the face, and limits the growth by assumption. A lack of deposition by the precursor alone, or a window's upper end, is therefore no sign that it's stable. In the other limit, if its carbon can also become graphite with no barrier, which may be too easy, the precursor alone still stops up to 650 °C in rev-vdW-DF2. Other residues, or fragments that don't reach bare C, can still shut the face, so that is no sign of stability either. IrO2 or IrO3 leaves as fast as its vapour pressure in the model allows at 325 to 650 °C in rev-vdW-DF2; 500 to 650 °C in r²SCAN+rVV10; 325 to 650 °C in optB88-vdW. That rate is an upper bound, and the pressure can be several powers of ten off, so any etching, onset or end of growth there is unsure. Up to 400 °C the film is etched as IrO3 in only some functionals (375 to 400 °C in rev-vdW-DF2; 400 °C in optB88-vdW; 50 to 400 °C in RPBE), so that may be their error. At 50 °C that gas's vapour pressure is about 1e-21 Pa in rev-vdW-DF2, 1e-30 Pa in r²SCAN+rVV10, 1e-22 Pa in optB88-vdW and 1e2 Pa in RPBE.", "rev-vdW-DF2": 150.0, "r²SCAN+rVV10": 200.0, "optB88-vdW": 150.0, "RPBE": 0.0}, {"member": "O2 and then H2", "note": "With shared crowding, 200 K. At 275 °C rev-vdW-DF2 favours solid C after Ir(hfac)(CO)2, by 1.03 eV an atom; and IrO2 after O2, by 0.44 eV an atom. The model keeps such atoms on top, for another dose to remove, so a real film may be less pure, or that solid. The precursor's carbon has no sink in the model's main runs, so any that stays shuts the face, and limits the growth by assumption. A lack of deposition by the precursor alone, or a window's upper end, is therefore no sign that it's stable. In the other limit, if its carbon can also become graphite with no barrier, which may be too easy, the precursor alone still stops up to 650 °C in rev-vdW-DF2. Other residues, or fragments that don't reach bare C, can still shut the face, so that is no sign of stability either. IrO2 or IrO3 leaves as fast as its vapour pressure in the model allows at 325 to 650 °C in rev-vdW-DF2; 500 to 650 °C in r²SCAN+rVV10; 325 to 650 °C in optB88-vdW. That rate is an upper bound, and the pressure can be several powers of ten off, so any etching, onset or end of growth there is unsure. Up to 400 °C the film is etched as IrO3 in only some functionals (400 °C in rev-vdW-DF2; 50 to 400 °C in RPBE), so that may be their error. At 50 °C that gas's vapour pressure is about 1e-21 Pa in rev-vdW-DF2, 1e-30 Pa in r²SCAN+rVV10, 1e-22 Pa in optB88-vdW and 1e2 Pa in RPBE.", "rev-vdW-DF2": 250.0, "r²SCAN+rVV10": 250.0, "optB88-vdW": 275.0, "RPBE": 0.0}, {"member": "O2 and then NH3", "note": "With shared crowding, 50 K. At 325 °C rev-vdW-DF2 favours solid C after Ir(hfac)(CO)2, by 0.79 eV an atom; and IrO2 after O2, by 0.40 eV an atom. The model keeps such atoms on top, for another dose to remove, so a real film may be less pure, or that solid. The precursor's carbon has no sink in the model's main runs, so any that stays shuts the face, and limits the growth by assumption. A lack of deposition by the precursor alone, or a window's upper end, is therefore no sign that it's stable. In the other limit, if its carbon can also become graphite with no barrier, which may be too easy, the precursor alone still stops up to 650 °C in rev-vdW-DF2. Other residues, or fragments that don't reach bare C, can still shut the face, so that is no sign of stability either. IrO2 or IrO3 leaves as fast as its vapour pressure in the model allows at 325 to 650 °C in rev-vdW-DF2; 500 to 650 °C in r²SCAN+rVV10; 325 to 650 °C in optB88-vdW. That rate is an upper bound, and the pressure can be several powers of ten off, so any etching, onset or end of growth there is unsure. At 250 to 325 °C in r²SCAN+rVV10; 250 °C in optB88-vdW the cycles don't settle, but swing, and their mean is given. Such swings need the model's uniform layer, and may not be real. Up to 400 °C the film is etched as IrO3 in only some functionals (400 °C in rev-vdW-DF2; 50 to 400 °C in RPBE), so that may be their error. At 50 °C that gas's vapour pressure is about 1e-21 Pa in rev-vdW-DF2, 1e-30 Pa in r²SCAN+rVV10, 1e-22 Pa in optB88-vdW and 1e2 Pa in RPBE.", "rev-vdW-DF2": 150.0, "r²SCAN+rVV10": 150.0, "optB88-vdW": 150.0, "RPBE": 0.0}, {"member": "O3", "note": "With shared crowding, 25 K. At 350 °C rev-vdW-DF2 favours solid C after Ir(hfac)(CO)2, by 0.42 eV an atom; and IrO2 after O3, by 0.95 eV an atom. The model keeps such atoms on top, for another dose to remove, so a real film may be less pure, or that solid. The precursor's carbon has no sink in the model's main runs, so any that stays shuts the face, and limits the growth by assumption. A lack of deposition by the precursor alone, or a window's upper end, is therefore no sign that it's stable. In the other limit, if its carbon can also become graphite with no barrier, which may be too easy, the precursor alone still stops up to 650 °C in rev-vdW-DF2. Other residues, or fragments that don't reach bare C, can still shut the face, so that is no sign of stability either. IrO2 or IrO3 leaves as fast as its vapour pressure in the model allows at 325 to 350 and 400 to 650 °C in rev-vdW-DF2; 500 to 650 °C in r²SCAN+rVV10; 325 to 650 °C in optB88-vdW. That rate is an upper bound, and the pressure can be several powers of ten off, so any etching, onset or end of growth there is unsure. At 325 °C in r²SCAN+rVV10; 350 to 400 °C in optB88-vdW the cycles don't settle, but swing, and their mean is given. Such swings need the model's uniform layer, and may not be real. Up to 400 °C the film is etched as IrO3 in only some functionals (50 to 400 °C in RPBE), so that may be their error. At 50 °C that gas's vapour pressure is about 1e-21 Pa in rev-vdW-DF2, 1e-30 Pa in r²SCAN+rVV10, 1e-22 Pa in optB88-vdW and 1e2 Pa in RPBE. Near or below the simulated amounts of O*, DFT's layers rebuild the face or react, so their saturation is unsure, and a real face may go on reacting.", "rev-vdW-DF2": 125.0, "r²SCAN+rVV10": 100.0, "optB88-vdW": 125.0, "RPBE": 0.0}, {"member": "O3 and then H2", "note": "With shared crowding, 75 K. At 275 °C rev-vdW-DF2 favours solid C after Ir(hfac)(CO)2, by 1.03 eV an atom; and IrO2 after O3, by 1.02 eV an atom. The model keeps such atoms on top, for another dose to remove, so a real film may be less pure, or that solid. The precursor's carbon has no sink in the model's main runs, so any that stays shuts the face, and limits the growth by assumption. A lack of deposition by the precursor alone, or a window's upper end, is therefore no sign that it's stable. In the other limit, if its carbon can also become graphite with no barrier, which may be too easy, the precursor alone still stops up to 650 °C in rev-vdW-DF2. Other residues, or fragments that don't reach bare C, can still shut the face, so that is no sign of stability either. IrO2 or IrO3 leaves as fast as its vapour pressure in the model allows at 325 to 350 and 400 to 650 °C in rev-vdW-DF2; 500 to 650 °C in r²SCAN+rVV10; 325 to 650 °C in optB88-vdW. That rate is an upper bound, and the pressure can be several powers of ten off, so any etching, onset or end of growth there is unsure. Up to 400 °C the film is etched as IrO3 in only some functionals (50 to 400 °C in RPBE), so that may be their error. At 50 °C that gas's vapour pressure is about 1e-21 Pa in rev-vdW-DF2, 1e-30 Pa in r²SCAN+rVV10, 1e-22 Pa in optB88-vdW and 1e2 Pa in RPBE.", "rev-vdW-DF2": 275.0, "r²SCAN+rVV10": 250.0, "optB88-vdW": 275.0, "RPBE": 0.0}, {"member": "Si2H6", "note": "The precursor's carbon has no sink in the model's main runs, so any that stays shuts the face, and limits the growth by assumption. A lack of deposition by the precursor alone, or a window's upper end, is therefore no sign that it's stable. In the other limit, if its carbon can also become graphite with no barrier, which may be too easy, the precursor alone still stops up to 650 °C in rev-vdW-DF2. Other residues, or fragments that don't reach bare C, can still shut the face, so that is no sign of stability either.", "rev-vdW-DF2": 0.0, "r²SCAN+rVV10": 0.0, "optB88-vdW": 0.0, "RPBE": 0.0}, {"member": "SiH(CH3)3", "note": "The precursor's carbon has no sink in the model's main runs, so any that stays shuts the face, and limits the growth by assumption. A lack of deposition by the precursor alone, or a window's upper end, is therefore no sign that it's stable. In the other limit, if its carbon can also become graphite with no barrier, which may be too easy, the precursor alone still stops up to 650 °C in rev-vdW-DF2. Other residues, or fragments that don't reach bare C, can still shut the face, so that is no sign of stability either.", "rev-vdW-DF2": 0.0, "r²SCAN+rVV10": 0.0, "optB88-vdW": 0.0, "RPBE": 0.0}, {"member": "SiH4", "note": "The precursor's carbon has no sink in the model's main runs, so any that stays shuts the face, and limits the growth by assumption. A lack of deposition by the precursor alone, or a window's upper end, is therefore no sign that it's stable. In the other limit, if its carbon can also become graphite with no barrier, which may be too easy, the precursor alone still stops up to 650 °C in rev-vdW-DF2. Other residues, or fragments that don't reach bare C, can still shut the face, so that is no sign of stability either.", "rev-vdW-DF2": 0.0, "r²SCAN+rVV10": 0.0, "optB88-vdW": 0.0, "RPBE": 0.0}, {"member": "Zn(C2H5)2", "note": "The precursor's carbon has no sink in the model's main runs, so any that stays shuts the face, and limits the growth by assumption. A lack of deposition by the precursor alone, or a window's upper end, is therefore no sign that it's stable. In the other limit, if its carbon can also become graphite with no barrier, which may be too easy, the precursor alone still stops up to 650 °C in rev-vdW-DF2. Other residues, or fragments that don't reach bare C, can still shut the face, so that is no sign of stability either. Zn leaves as fast as its vapour pressure in the model allows at 50 °C in rev-vdW-DF2; 200 to 650 °C in r²SCAN+rVV10. That rate is an upper bound, and the pressure can be several powers of ten off, so any etching, onset or end of growth there is unsure.", "rev-vdW-DF2": 0.0, "r²SCAN+rVV10": 0.0, "optB88-vdW": 0.0, "RPBE": 0.0}, {"member": "chd", "note": "With shared crowding, 25 K. The precursor's carbon has no sink in the model's main runs, so any that stays shuts the face, and limits the growth by assumption. A lack of deposition by the precursor alone, or a window's upper end, is therefore no sign that it's stable. In the other limit, if its carbon can also become graphite with no barrier, which may be too easy, the precursor alone still stops up to 650 °C in rev-vdW-DF2. Other residues, or fragments that don't reach bare C, can still shut the face, so that is no sign of stability either. ", "rev-vdW-DF2": 0.0, "r²SCAN+rVV10": 0.0, "optB88-vdW": 0.0, "RPBE": 0.0}], "agreement": {"margin": 25.0, "all methods but RPBE": {"on_each_member's_sign": {"agree": 12, "disagree": 0, "too_close_to_tell": 17}, "on_each_pair's_order": {"agree": 193, "disagree": 29, "too_close_to_tell": 184}}, "all methods": {"on_each_member's_sign": {"agree": 0, "disagree": 0, "too_close_to_tell": 29}, "on_each_pair's_order": {"agree": 0, "disagree": 29, "too_close_to_tell": 377}}, "r²SCAN+rVV10 against rev-vdW-DF2": {"on_each_member's_sign": {"agree": 12, "disagree": 0, "too_close_to_tell": 17}, "on_each_pair's_order": {"agree": 194, "disagree": 26, "too_close_to_tell": 186}, "mean_difference": 26.7, "mean_absolute_difference_as_percent_of_the_mean_size": 53.2, "mean_absolute_difference_in_changes_between_members_as_percent_of_their_mean_size": 70.6}, "optB88-vdW against rev-vdW-DF2": {"on_each_member's_sign": {"agree": 12, "disagree": 0, "too_close_to_tell": 17}, "on_each_pair's_order": {"agree": 232, "disagree": 0, "too_close_to_tell": 174}, "mean_difference": 1.72, "mean_absolute_difference_as_percent_of_the_mean_size": 5.2, "mean_absolute_difference_in_changes_between_members_as_percent_of_their_mean_size": 7.3}, "RPBE against rev-vdW-DF2": {"on_each_member's_sign": {"agree": 0, "disagree": 0, "too_close_to_tell": 29}, "on_each_pair's_order": {"agree": 0, "disagree": 0, "too_close_to_tell": 406}, "mean_difference": -66.4, "mean_absolute_difference_as_percent_of_the_mean_size": 100.0, "mean_absolute_difference_in_changes_between_members_as_percent_of_their_mean_size": 100.0}}}]}